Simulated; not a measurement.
{"material": "R3m BaTiO₃(11-20) on Pnma La₂TiO₅(001)", "family": "junctions of semiconductors and insulators", "design": {"substrate": "La2TiO5", "film": "BaTiO3 R3m", "fit": 1}, "method": "One abrupt interface between two stoichiometric slabs in vacuum, at 0 K, with the film strained to the substrate. Indices are on the axes of each space group's standard setting. Each crystal was relaxed beforehand in r²SCAN+rVV10 in VASP. The learned potential PET-MAD ranked its faces and endings, and with D3 chose the arrangement, and but for magnetic metals and some other magnets set the film's thinning and inner displacements and each slab's far face, which DFT holds as they are. r²SCAN+rVV10 in our DFT code (PAW, 480 eV, dipole correction) relaxed up to 6 Å on each side of the interface, and the same atoms of each slab alone, for up to three pairs of endings. The values are those of the pair with the highest work of separation less the cost of its two cuts, which is the potential's less what the bare slabs gain in DFT. Band edges are those of the unstrained bulk crystals in HSE06, plus any spin–orbit shift from r²SCAN in VASP, lined up by the atoms' potentials in each slab's middle, and followed to the interface along any field there.", "check_against_measurements": {"summary": "The valence offsets were compared with published measurements on 103 pairs, whatever face was measured, and the conduction offsets on 40, many of them derived from measured gaps. They were 0.91 and 0.93 eV off (root mean square). Half of the valence offsets were within 0.38 eV, but 19 missed by over 1 eV, and the worst by 3.9 eV. Sorted afterwards, those with a face that is said to be made neutral by a partly filled plane, or with a warning of a field, did no better than predicting no change, and those with a gap of over 6 eV were about 1.2 eV off. The work and the dipole are unchecked. About a fifth of the library was added after this comparison: most of its magnets, ordered alloys and semimetals, every crystal of over 24 atoms, and those with Pr, Nd or a noble gas.", "properties": {"valence offset": {"bar": "missed, with a mean error in a change of 0.92 eV, against a bar of 0.35 and 1.76 for predicting no change", "least_change_taken_as_resolved": "0.95 eV"}, "conduction offset": {"bar": "missed, with a mean error in a change of 0.70 eV, against a bar of 0.35 and 1.42 for predicting no change", "least_change_taken_as_resolved": "0.95 eV"}}}, "warnings": ["Only those faces of La₂TiO₅ that have small cells were tried, so it may have one of lower energy.", "Nothing tests how far the two crystals would react in time, or whether this interface could be grown. Other faces, endings or oxygen contents can give very different values."], "caution": "Some of these results are doubtful; see the notes after them.", "substrate": {"formula": "La2TiO5", "space_group": "Pnma", "lattice_lengths_A": [10.996, 3.919, 11.378], "face": "(001)", "cells_in_the_ending": 1, "outer_planes_before_relaxing": "O, La at 0.3 Å, TiO₂ at 1.0 Å, O at 1.5 Å", "on_the_relaxed_bare_face": "each element's outermost atom lies at a depth of 0.0 Å for O, 0.2 Å for La and 0.9 Å for Ti", "hse06_gap_eV": 5.09, "r2scan_rvv10_gap_without_spin_orbit_coupling_eV": 3.82, "spin_orbit_coupling_included": true, "bare_ionisation_energy_eV": 6.1, "bare_electron_affinity_eV": 1.01}, "film": {"formula": "BaTiO3", "space_group": "R3m", "lattice_lengths_A": [5.654, 5.654, 6.944], "face": "(11-20)", "cells_in_the_ending": 1, "outer_planes_before_relaxing": "O, BaTiO at 1.4 Å, O₂ at 2.8 Å (the cut goes through a plane of O₂, and leaves it partly filled, with O)", "on_the_relaxed_bare_face": "each element's outermost atom lies at a depth of 0.0 Å for O, 1.1 Å for Ba and 1.3 Å for Ti", "note": "The lattice lengths are the unstrained crystal's, and the bare levels the strained film's.", "hse06_gap_eV": 3.67, "r2scan_rvv10_gap_without_spin_orbit_coupling_eV": 2.6, "spin_orbit_coupling_included": true, "bare_ionisation_energy_eV": 7.2, "bare_electron_affinity_eV": 3.53}, "fit": "2 cells of BaTiO₃(11-20) on 1 of La₂TiO₅(001), with [1-10-1] along [010], in 43.1 Å² and 134 atoms; the film is strained by −2.0% and −3.0% in the plane and +1.6% along its normal", "values": {"valence_offset_eV": 0.43, "conduction_offset_eV": -1.0, "work_of_separation_J_per_m2": 1.59, "shortest_distance_across_A": 1.92, "interface_dipole_eV": 1.52, "alignment": "straddling (type I), with the lower conduction edge in BaTiO₃ and the higher valence edge in BaTiO₃"}, "standard_errors": {}, "definitions": {"valence_offset_eV": "The film's valence edge less the substrate's.", "conduction_offset_eV": "The film's conduction edge less the substrate's.", "work_of_separation_J_per_m2": "The energy to part the interface into two relaxed slabs, with the film still strained.", "shortest_distance_across_A": "The shortest distance between an atom of the substrate and one of the film.", "interface_dipole_eV": "How far joining raises the film's levels against the substrate's, from where a common vacuum level puts them."}, "search": ["the learned potential PET-MAD, with D3's dispersion, relaxed 48 placings of 3 pairs of endings, and has a work of separation of 1.72 J/m² for this one", "La₂TiO₅ ends, before relaxing and in one cell of its face, in O, La at 0.3 Å, TiO₂ at 1.0 Å, O at 1.5 Å", "BaTiO₃ ends, before relaxing and in one cell of its face, in O, BaTiO at 1.4 Å, O₂ at 2.8 Å (the cut goes through a plane of O₂, and leaves it partly filled, with O)"], "other_endings": ["in the same DFT with La₂TiO₅ ending in La, O at 0.3 Å, TiO₂ at 2.0 Å, O at 2.6 Å, which ranks 0.50 J/m² behind: valence offset −0.05 eV, conduction offset −1.48 eV, dipole +2.70 eV and work of separation 1.14 J/m², with a bare ionisation energy of 4.45 eV for La₂TiO₅ and Ti–O nearest across (its joined cell's furthest atom, of La, moved 1.17 Å; less sure, for a field in a slab)", "in the same DFT with La₂TiO₅ ending in O, La at 0.5 Å, O at 0.8 Å, TiO at 2.6 Å (the cut goes through a plane of TiO₂, and leaves it partly filled, with O), which ranks 0.55 J/m² behind: valence offset +1.10 eV, conduction offset −0.33 eV, dipole +2.63 eV and work of separation 1.15 J/m², with a bare ionisation energy of 5.67 eV for La₂TiO₅ and Ti–O nearest across (its joined cell's furthest atom, of O, moved 2.42 Å; less sure, for a field in a slab and a rearranged joined cell)"], "bonding": "shortest distance across 1.92 Å (Ti–O, the film's atom first); contacts within 1.17 times their covalent radii and 0.7 Å of both atoms' shortest: Ti–O 4.6 per nm² at 1.92–2.16 Å, O–Ti 2.3 per nm² at 2.14 Å, O–La 9.3 per nm² at 2.52–2.69 Å", "structure": {"cell_A": [[3.919, 0.0, 0.0], [0.0, 10.996, 0.0], [0.0, 0.0, 56.0]], "symbols": "O La O O Ti O La O O La O Ti O O La O O La O O Ti O La O O La O Ti O O La O O La O O Ti O La O O La O Ti O O La O O La O O Ti O La O O La O Ti O O La O O Ba Ti O O O Ba Ti O O O Ba Ti O O O Ba Ti O O O Ba Ti O O O Ba Ti O O O Ba Ti O O O Ba Ti O O O Ba Ti O O O Ba Ti O O O Ba Ti O O O Ba Ti O O O Ba Ti O O O Ba Ti O O", "substrate_atoms": 64, "positions_from_the_learned_potential_A": [[2.94, 2.51, 6.96], [0.98, 3.83, 7.18], [2.94, 5.24, 7.82], [2.95, 8.78, 7.52], [0.97, 8.96, 7.95], [0.98, 10.55, 8.66], [2.94, 1.13, 8.86], [0.98, 2.5, 9.09], [0.98, 7.91, 9.39], [2.94, 6.41, 9.69], [0.98, 5.17, 10.47], [0.99, 3.42, 10.76], [2.94, 2.94, 10.77], [2.94, 10.93, 11.02], [0.98, 9.54, 11.45], [2.94, 8.01, 11.76], [0.98, 3.0, 12.55], [2.94, 1.49, 12.85], [0.98, 0.09, 13.32], [0.98, 8.11, 13.57], [2.94, 7.63, 13.61], [2.94, 5.91, 14.09], [0.98, 4.45, 14.6], [2.94, 3.09, 14.76], [2.94, 8.59, 15.24], [0.98, 9.94, 15.4], [2.94, 0.41, 15.91], [2.94, 2.13, 16.39], [0.98, 2.61, 16.43], [0.98, 5.59, 16.68], [2.94, 6.99, 17.15], [0.98, 8.5, 17.45], [2.94, 2.49, 18.23], [0.98, 4.0, 18.54], [2.94, 5.41, 19.01], [2.94, 8.38, 19.26], [0.98, 8.87, 19.3], [0.98, 10.59, 19.78], [2.94, 1.05, 20.29], [0.98, 2.41, 20.45], [0.98, 7.91, 20.93], [2.94, 6.55, 21.09], [0.98, 5.09, 21.6], [0.98, 3.37, 22.08], [2.94, 2.88, 22.12], [2.94, 10.9, 22.37], [0.98, 9.5, 22.84], [2.94, 7.99, 23.14], [0.98, 2.87, 23.9], [2.94, 1.39, 24.3], [0.98, 0.04, 24.73], [0.99, 8.14, 24.87], [2.88, 7.57, 24.9], [2.92, 5.78, 24.87], [0.97, 4.53, 25.69], [2.93, 3.25, 26.56], [2.94, 8.54, 26.63], [0.98, 9.86, 26.85], [2.94, 0.57, 26.99], [2.95, 2.04, 27.94], [0.97, 2.41, 28.46], [0.99, 6.23, 27.0], [2.94, 6.68, 28.19], [0.97, 8.09, 29.22], [0.97, 0.05, 49.04], [2.93, 9.7, 48.0], [0.97, 1.25, 47.77], [2.93, 1.6, 47.87], [0.98, 0.12, 46.36], [0.97, 2.93, 46.45], [2.92, 1.44, 44.95], [0.94, 4.1, 45.0], [2.94, 9.73, 44.99], [0.98, 2.87, 43.57], [0.98, 0.12, 43.53], [2.92, 9.66, 42.11], [0.93, 1.35, 42.11], [2.95, 1.47, 42.11], [0.98, 0.12, 40.69], [0.98, 2.87, 40.66], [2.92, 1.41, 39.24], [0.93, 4.1, 39.24], [2.95, 9.72, 39.24], [0.98, 2.87, 37.82], [0.98, 0.12, 37.79], [2.92, 9.66, 36.36], [0.93, 1.35, 36.36], [2.95, 1.47, 36.37], [0.98, 0.1, 34.92], [0.98, 2.81, 34.91], [2.93, 1.42, 33.45], [0.97, 4.09, 33.48], [2.94, 9.76, 33.43], [0.97, 2.87, 32.03], [0.97, 0.18, 31.81], [2.93, 9.58, 30.58], [0.98, 1.2, 30.26], [2.93, 1.58, 30.03], [0.97, 10.83, 29.16], [0.97, 5.55, 49.04], [2.93, 4.2, 48.0], [0.97, 6.74, 47.77], [2.93, 7.1, 47.87], [0.98, 5.62, 46.36], [0.97, 8.43, 46.45], [2.92, 6.93, 44.95], [0.94, 9.6, 45.0], [2.94, 4.23, 44.99], [0.98, 8.37, 43.57], [0.98, 5.62, 43.53], [2.92, 4.16, 42.11], [0.93, 6.85, 42.11], [2.95, 6.97, 42.11], [0.98, 5.62, 40.69], [0.98, 8.37, 40.66], [2.92, 6.91, 39.24], [0.93, 9.6, 39.24], [2.95, 4.22, 39.24], [0.98, 8.37, 37.82], [0.98, 5.62, 37.79], [2.92, 4.16, 36.36], [0.93, 6.85, 36.36], [2.95, 6.97, 36.37], [0.98, 5.59, 35.0], [0.98, 8.37, 34.89], [2.93, 6.89, 33.54], [0.96, 9.6, 33.52], [2.93, 4.17, 33.52], [0.98, 8.37, 32.12], [0.97, 5.59, 32.23], [2.93, 4.16, 30.78], [0.98, 6.86, 30.7], [2.93, 6.91, 30.72], [0.97, 5.44, 29.53]], "relaxed_positions_A": [[2.94, 2.51, 6.96], [0.98, 3.83, 7.18], [2.94, 5.24, 7.82], [2.95, 8.78, 7.52], [0.97, 8.96, 7.95], [0.98, 10.55, 8.66], [2.94, 1.13, 8.86], [0.98, 2.5, 9.09], [0.98, 7.91, 9.39], [2.94, 6.41, 9.69], [0.98, 5.17, 10.47], [0.99, 3.42, 10.76], [2.94, 2.94, 10.77], [2.94, 10.93, 11.02], [0.98, 9.54, 11.45], [2.94, 8.01, 11.76], [0.98, 3.0, 12.55], [2.94, 1.49, 12.85], [0.98, 0.09, 13.32], [0.98, 8.11, 13.57], [2.94, 7.63, 13.61], [2.94, 5.91, 14.09], [0.98, 4.45, 14.6], [2.94, 3.09, 14.76], [2.94, 8.59, 15.24], [0.98, 9.94, 15.4], [2.94, 0.41, 15.91], [2.94, 2.13, 16.39], [0.98, 2.61, 16.43], [0.98, 5.59, 16.68], [2.94, 6.99, 17.15], [0.98, 8.5, 17.45], [2.94, 2.49, 18.23], [0.98, 4.0, 18.54], [2.94, 5.41, 19.01], [2.94, 8.38, 19.26], [0.98, 8.87, 19.3], [0.98, 10.59, 19.78], [2.94, 1.05, 20.29], [0.98, 2.41, 20.45], [0.98, 7.91, 20.93], [2.94, 6.55, 21.09], [0.98, 5.09, 21.6], [0.98, 3.37, 22.08], [2.94, 2.88, 22.12], [2.94, 10.9, 22.37], [0.98, 9.5, 22.84], [2.94, 7.99, 23.14], [0.98, 2.89, 23.92], [2.94, 1.39, 24.31], [0.98, 0.05, 24.72], [0.99, 8.14, 24.88], [2.86, 7.57, 24.91], [2.91, 5.78, 24.88], [0.96, 4.54, 25.69], [2.92, 3.3, 26.61], [2.94, 8.56, 26.64], [0.98, 9.87, 26.84], [2.94, 0.6, 26.96], [2.94, 2.05, 27.95], [0.97, 2.4, 28.48], [0.98, 6.26, 27.0], [2.94, 6.69, 28.2], [0.98, 8.1, 29.23], [0.97, 0.06, 49.05], [2.93, 9.71, 48.01], [0.97, 1.26, 47.78], [2.94, 1.61, 47.88], [0.98, 0.14, 46.37], [0.98, 2.94, 46.46], [2.92, 1.45, 44.96], [0.94, 4.11, 45.01], [2.94, 9.74, 45.0], [0.98, 2.88, 43.58], [0.98, 0.13, 43.54], [2.92, 9.67, 42.12], [0.93, 1.36, 42.12], [2.95, 1.48, 42.12], [0.98, 0.13, 40.7], [0.98, 2.88, 40.67], [2.92, 1.43, 39.25], [0.93, 4.11, 39.24], [2.95, 9.73, 39.25], [0.98, 2.88, 37.83], [0.98, 0.13, 37.8], [2.92, 9.67, 36.37], [0.93, 1.36, 36.37], [2.95, 1.48, 36.38], [0.98, 0.11, 34.93], [0.98, 2.82, 34.93], [2.93, 1.43, 33.46], [0.97, 4.1, 33.48], [2.94, 9.76, 33.44], [0.97, 2.87, 32.04], [0.97, 0.18, 31.84], [2.93, 9.59, 30.6], [0.97, 1.2, 30.27], [2.93, 1.59, 30.04], [0.97, 10.83, 29.17], [0.97, 5.56, 49.05], [2.93, 4.21, 48.01], [0.97, 6.76, 47.78], [2.94, 7.11, 47.88], [0.98, 5.63, 46.37], [0.98, 8.44, 46.46], [2.92, 6.95, 44.96], [0.94, 9.61, 45.01], [2.94, 4.24, 45.0], [0.98, 8.38, 43.58], [0.98, 5.63, 43.54], [2.92, 4.17, 42.12], [0.93, 6.86, 42.12], [2.95, 6.98, 42.12], [0.98, 5.63, 40.7], [0.98, 8.38, 40.67], [2.92, 6.92, 39.25], [0.93, 9.61, 39.24], [2.95, 4.23, 39.25], [0.98, 8.38, 37.83], [0.98, 5.63, 37.8], [2.92, 4.17, 36.37], [0.93, 6.86, 36.37], [2.95, 6.98, 36.38], [0.98, 5.6, 35.01], [0.98, 8.38, 34.9], [2.93, 6.91, 33.56], [0.97, 9.62, 33.52], [2.94, 4.18, 33.53], [0.98, 8.37, 32.13], [0.97, 5.6, 32.24], [2.93, 4.17, 30.78], [0.98, 6.86, 30.71], [2.94, 6.92, 30.74], [0.97, 5.44, 29.55]], "largest_force_eV_per_A": 0.015}, "notes_on_the_results": {"warnings": ["The slab of BaTiO₃ carries a field, by which its levels are put 0.16 eV lower at the interface than in its middle. The values are less sure for that.", "BaTiO₃'s bare levels, and so the dipole, are those of its partly filled plane, and may be far from a real surface's. So may the line-up, where the crystals hardly bond.", "The joined cell has rearranged, moving an atom of O in La₂TiO₅ by 1.3 Å, and another search could end elsewhere."]}, "run_times": ["structure search with the learned potential PET-MAD and D3 (134 atoms): 588 s on 16 vCPUs (AMD EPYC).", "r²SCAN+rVV10 potentials and edges of a bulk crystal in our DFT code, 2 runs (5 to 32 atoms): 8 to 9 s each on 16 vCPUs (AMD EPYC, Intel Xeon).", "HSE06 band edges of a bulk crystal in our DFT code (32 atoms): 17 s on 60 vCPUs (AMD EPYC).", "HSE06 band edges of a bulk crystal in our DFT code (5 atoms): 6 s on 16 vCPUs (AMD EPYC).", "r²SCAN+rVV10 relaxation of a slab in our DFT code, 7 runs (64 to 134 atoms): 35 to 548 s each on 16 vCPUs (AMD EPYC, Intel Xeon).", "r²SCAN+rVV10 single point of a slab in our DFT code, 7 runs (64 to 134 atoms): 30 to 173 s each on 16 vCPUs (AMD EPYC, Intel Xeon)."]}